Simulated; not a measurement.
{"series": "Adsorption of the methylaluminium chlorides on Ge(111), with one H on each top Ge atom", "what_changes": "the number of Cl", "about": "These values are gathered from the members' own records, and the series may have further members that aren't given here. A pair of members is compared in the methods that have both. The methods disagree on it if two put it in opposite orders, each by more than any stated margin, and it's otherwise too close to tell if one is within that margin. Signs are counted likewise. A percentage is null where the mean size is within the margin. Agreement between methods doesn't show that they're right.", "quantities": [{"quantity": "adsorption energy, in eV", "methods_and_checks": ["Plane-wave PAW DFT, with one adsorbate in a periodic slab's cell. A learned potential proposed the poses, r²SCAN+rVV10 relaxed the best, and the other functionals took its lowest structure, which they relaxed again on metals and left as it was elsewhere, so another form may be lower in them. Each value is for the lowest structure found in which the adsorbate stays whole, counted from the clean slab and the free adsorbate, and is negative for binding. A member that reacted in every start, or in effect in its lowest structure, is missing. Reactions weren't searched for and no barrier was calculated, so a member with no remark on a lower product may be only metastable too. Members can also differ in their cell, as each one's coverage shows, and unlike surfaces in their slab's thickness and in how fully they're ended."], "members": [{"member": "AlMe3", "note": "0.8 per nm²; Al partly bonded to the surface's H at 2.00 Å; counted from the monomer, though its vapour can be largely dimers; its class is unchecked against measurements", "r²SCAN+rVV10": -0.45, "rev-vdW-DF2": -0.43, "RPBE-D3": -0.45, "HSE06-D3": -0.6, "ωB97M-V": -0.46}, {"member": "AlMe2Cl", "note": "0.8 per nm²; Al partly bonded to the surface's H at 1.95 Å; counted from the monomer, though its vapour can be largely dimers; its class is unchecked against measurements", "r²SCAN+rVV10": -0.5, "rev-vdW-DF2": -0.49, "RPBE-D3": -0.51, "HSE06-D3": -0.67, "ωB97M-V": -0.51}, {"member": "AlCl3", "note": "0.8 per nm²; Al bonded to the surface's H at 1.79 Å; counted from the monomer, though its vapour can be largely dimers; its class is unchecked against measurements", "r²SCAN+rVV10": -0.72, "rev-vdW-DF2": -0.7, "RPBE-D3": -0.73, "HSE06-D3": -0.92, "ωB97M-V": -0.71}], "agreement": {"margin": 0.05, "all methods": {"on_each_member's_sign": {"agree": 3, "disagree": 0}, "on_each_pair's_order": {"agree": 2, "disagree": 0, "too_close_to_tell": 1}}, "rev-vdW-DF2 against r²SCAN+rVV10": {"on_each_member's_sign": {"agree": 3, "disagree": 0}, "on_each_pair's_order": {"agree": 2, "disagree": 0, "too_close_to_tell": 1}, "mean_difference": 0.0167, "mean_absolute_difference_as_percent_of_the_mean_size": 3.0, "mean_absolute_difference_in_changes_between_members_as_percent_of_their_mean_size": 3.7}, "RPBE-D3 against r²SCAN+rVV10": {"on_each_member's_sign": {"agree": 3, "disagree": 0}, "on_each_pair's_order": {"agree": 2, "disagree": 0, "too_close_to_tell": 1}, "mean_difference": -0.00667, "mean_absolute_difference_as_percent_of_the_mean_size": 1.2, "mean_absolute_difference_in_changes_between_members_as_percent_of_their_mean_size": 3.7}, "HSE06-D3 against r²SCAN+rVV10": {"on_each_member's_sign": {"agree": 3, "disagree": 0}, "on_each_pair's_order": {"agree": 2, "disagree": 0, "too_close_to_tell": 1}, "mean_difference": -0.173, "mean_absolute_difference_as_percent_of_the_mean_size": 31.1, "mean_absolute_difference_in_changes_between_members_as_percent_of_their_mean_size": 18.5}, "ωB97M-V against r²SCAN+rVV10": {"on_each_member's_sign": {"agree": 3, "disagree": 0}, "on_each_pair's_order": {"agree": 2, "disagree": 0, "too_close_to_tell": 1}, "mean_difference": -0.00333, "mean_absolute_difference_as_percent_of_the_mean_size": 1.8, "mean_absolute_difference_in_changes_between_members_as_percent_of_their_mean_size": 7.4}}}]}